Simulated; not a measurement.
{"subject": "Diffusion of Ti along the Σ5 (001) twist boundary of Ir (fcc)", "series": ["Solutes and the host's own atoms diffusing along the Σ5 (001) twist boundary of Ir (fcc), in which the moving element changes", "Diffusion of Ti along grain boundaries of Ir (fcc), in which the boundary changes", "Diffusion of Ti along the Σ5 (001) twist boundary of metals, in which the host changes"], "method": "Plane-wave PAW r²SCAN, at a cutoff of 570 eV, with no spin–orbit coupling, zero-point energy, tunnelling or entropy. The periodic cell has 140 sites and one defect, 8.6 Å from its images. Its size is fixed, as are the atoms at its second boundary, 13.7 Å away. The perfect crystal's cell has 108 sites, and meshes that are about as dense. A learned potential proposed the defect's forms and the hops between them, some of several atoms at once, within about 4.5 Å of the boundary. An optimiser of ours then relaxed on r²SCAN's forces the forms that might be lowest, and the forms and saddles of the lowest routes, aiming at 0.03 eV/Å, on 5 k-points and with a Gaussian smearing of 0.25 eV. Those runs had no spin. It passed by those of the host's hops that the potential, corrected by the case's DFT results, put about 0.3 eV or more under their route's top. Hops in which atoms pass from site to site in a ring round the cell were left out. Each relaxed hop was traced from end to end, in steps that move no atom by more than about 1 Å, so a short one may have no points but its ends and its top. No frequencies were calculated. Each energy is a single point on 28 k-points, with a search for lower electronic states, extrapolated from a smearing of 0.15 eV. There the program solves a few k-points and interpolates to the rest, and the search's trials take a coarser mesh. The other methods are such single points on r²SCAN's deciding structures, on 28 k-points, scaled to their own volume of Ir: PBEsol (330 eV, lengths × 0.9959) and RPBE (330 eV, lengths × 1.011). Lengths, charges and moments are r²SCAN's. A route is a chain of hops that carries Ti on without end, at least partly along the named direction, and its migration barrier is its highest point over that defect's lowest form. A guest and its vacancy or extra atom travel together, within about half the cell's width, so routes on which they part are left out. Each activation energy counts from the lowest state in its own cell, so where the boundary binds the mover it can have a higher one than the crystal and still carry more. An activation energy adds the cost of forming that defect from the lowest state of Ti in the same cell, with the host's atoms taken from or given to the perfect crystal.", "known_errors": "In random cases without a gap, a second search, twice as hard and on another potential, changed the easiest direction's value by 0.03 eV on average (2% of the mean value), and by over 0.1 eV in 4 of 32, and the other direction's by 0.02 eV on average (1% of the mean value), and by over 0.1 eV in 3 of 32. In tests, mostly of metals' grain boundaries, a new search in a cell of about twice the area changed the easiest direction's value by 0.15 eV on average (8% of the mean value), and by over 0.1 eV in 7 of 12, and the other direction's by 0.13 eV on average (6% of the mean value), and by over 0.1 eV in 3 of 11. One ordered boundary or interface at 0 K isn't a real one, which is more disordered and has many routes.", "lab_check": "This sort missed its lab check, of activation energies in metals. Differences between guests in one metal were off by 0.41 eV, or 148% of their measured size. Differences between metals' self-diffusion were off by 0.50 eV, or 54% of their measured size. Most guests' measurements are of the triple product, which includes segregation, and were compared with the route's top over the guest in the perfect crystal. The median of three of our higher-energy boundaries stood for a polycrystal. Each was taken in its easiest direction, though a real polycrystal needs the harder ones too.", "clean_boundary": {"method": "r²SCAN", "crystal": "fcc", "sigma": 5, "disorientation_deg": 36.87, "energy_J_m2": 1.34, "excess_volume_A": 0.26, "work_of_separation_J_m2": 4.97, "roomiest_hole_radius_A": 2.02, "roomiest_hole_radius_in_the_bulk_A": 1.92, "repeat_in_coincidence_cells": 1, "found_by": "A search of 1,067 trials on interatomic potentials, ranked by the learned PET-MAD, varied the grains' slide, the boundary's number of atoms and its repeat, at the crystal's composition. r²SCAN relaxed the lowest candidates, and this is the lowest of those that ended soundly, or the simplest that ties with it."}, "in_the_perfect_crystal": [{"defect": "Ti on a site", "searched": {"PET-MAD": {"starts": 5, "forms": 1}, "r²SCAN": {"forms": 1}}, "forms": [{"form": "A", "Ti": {"neighbours_A": {"Ir": [2.7, 2.7, 2.7, 2.7, 2.7, 2.71, 2.71, 2.71, 2.71, 2.71, 2.71, 2.71]}, "next_atom_beyond_those_A": 3.83, "Voronoi_volume_A3": 14.0, "from_the_nearest_Ir_site_A": 0.0, "Bader_charge_e": 1.62}, "over_the_lowest_form_eV": {"r²SCAN": 0.0}}], "lowest_form_over_the_lowest_state_of_Ti_here_eV": {"r²SCAN": 0.0, "PBEsol": 0.0, "RPBE": 0.0}}, {"defect": "Ti in place of Ir, with one Ir vacancy", "searched": {"PET-MAD": {"starts": 20, "forms": 6, "paths": 14}, "r²SCAN": {"forms": 5, "paths": 3, "further_tops_looked_at": 3}}, "forms": [{"form": "A", "Ti": {"neighbours_A": {"Ir": [2.68, 2.68, 2.68, 2.68, 2.71, 2.71, 2.71, 2.72, 2.73, 2.73, 2.73, 2.78]}, "next_atom_beyond_those_A": 3.8, "Voronoi_volume_A3": 14.1, "from_the_nearest_Ir_site_A": 0.05, "Bader_charge_e": 1.63}, "emptiest_Ir_site_before_it_was_emptied": {"neighbours_A": {"Ir": [2.72, 2.72, 2.72, 2.72, 2.72, 2.72, 2.72, 2.72, 2.72, 2.72, 2.72, 2.72]}, "next_atom_beyond_those_A": 3.84, "Voronoi_volume_A3": 14.2}, "nearest_atom_to_that_site_now_A": 2.68, "Ti_to_that_A": 5.38, "over_the_lowest_form_eV": {"r²SCAN": 0.0}}, {"form": "B", "Ti": {"neighbours_A": {"Ir": [2.7, 2.7, 2.7, 2.7, 2.71, 2.71, 2.71, 2.71, 2.71, 2.71, 2.71, 2.71]}, "next_atom_beyond_those_A": 3.83, "Voronoi_volume_A3": 14.0, "from_the_nearest_Ir_site_A": 0.0, "Bader_charge_e": 1.62}, "emptiest_Ir_site_before_it_was_emptied": {"neighbours_A": {"Ir": [2.72, 2.72, 2.72, 2.72, 2.72, 2.72, 2.72, 2.72, 2.72, 2.72, 2.72, 2.72]}, "next_atom_beyond_those_A": 3.84, "Voronoi_volume_A3": 14.2}, "nearest_atom_to_that_site_now_A": 2.66, "Ti_to_that_A": 7.19, "over_the_lowest_form_eV": {"r²SCAN": 0.06}}, {"form": "C", "Ti": {"neighbours_A": {"Ir": [2.7, 2.7, 2.7, 2.7, 2.7, 2.7, 2.7, 2.71, 2.71, 2.71, 2.73, 2.73]}, "next_atom_beyond_those_A": 3.83, "Voronoi_volume_A3": 14.0, "from_the_nearest_Ir_site_A": 0.0, "Bader_charge_e": 1.62}, "emptiest_Ir_site_before_it_was_emptied": {"neighbours_A": {"Ir": [2.72, 2.72, 2.72, 2.72, 2.72, 2.72, 2.72, 2.72, 2.72, 2.72, 2.72, 2.72]}, "next_atom_beyond_those_A": 3.84, "Voronoi_volume_A3": 14.2}, "nearest_atom_to_that_site_now_A": 2.67, "Ti_to_that_A": 4.71, "over_the_lowest_form_eV": {"r²SCAN": 0.2}}, {"form": "D", "Ti": {"neighbours_A": {"Ir": [2.66, 2.66, 2.66, 2.66, 2.69, 2.69, 2.75, 2.75, 2.75, 2.75, 2.79]}, "next_atom_beyond_those_A": 3.73, "Voronoi_volume_A3": 15.3, "from_the_nearest_Ir_site_A": 0.1, "Bader_charge_e": 1.62}, "emptiest_Ir_site_before_it_was_emptied": {"neighbours_A": {"Ir": [2.72, 2.72, 2.72, 2.72, 2.72, 2.72, 2.72, 2.72, 2.72, 2.72, 2.72, 2.72]}, "next_atom_beyond_those_A": 3.84, "Voronoi_volume_A3": 14.2}, "nearest_atom_to_that_site_now_A": 2.62, "Ti_to_that_A": 2.62, "over_the_lowest_form_eV": {"r²SCAN": 0.29}}], "lowest_form_over_the_lowest_state_of_Ti_here_eV": {"r²SCAN": 1.58, "PBEsol": 1.83, "RPBE": 1.5}, "main_hops": [{"hop": 1, "between_forms": ["D", "D"], "atoms_that_move_A": [["Ti", 2.52]], "Ti_at_the_top": {"neighbours_A": {"Ir": [2.44, 2.45, 2.45, 2.45]}, "next_atom_beyond_those_A": 2.96, "Voronoi_volume_A3": 17.6, "Bader_charge_e": 1.63}, "top_over_its_two_ends_eV": {"r²SCAN": [1.57, 1.57]}, "top_over_the_lowest_form_eV": {"r²SCAN": 1.87}}, {"hop": 2, "between_forms": ["A", "C"], "atoms_that_move_A": [["Ir", 2.66]], "Ir_at_the_top": {"neighbours_A": {"Ir": [2.47, 2.49, 2.49, 2.52, 2.88, 2.88, 2.92, 2.93]}, "next_atom_beyond_those_A": 3.58, "Voronoi_volume_A3": 17.7, "Bader_charge_e": 0.09}, "top_over_its_two_ends_eV": {"r²SCAN": [2.79, 2.6]}, "top_over_the_lowest_form_eV": {"r²SCAN": 2.79}}, {"hop": 3, "between_forms": ["C", "D"], "atoms_that_move_A": [["Ir", 2.66]], "Ir_at_the_top": {"neighbours_A": {"Ir": [2.48, 2.49, 2.49, 2.51, 2.85, 2.9, 2.93, 2.97]}, "next_atom_beyond_those_A": 3.52, "Voronoi_volume_A3": 17.7, "Bader_charge_e": 0.06}, "top_over_its_two_ends_eV": {"r²SCAN": [2.66, 2.56]}, "top_over_the_lowest_form_eV": {"r²SCAN": 2.86}}], "lowest_route_in_any_direction": {"hops_in_a_repeat": 7, "repeat_A": 2.72, "highest_hop": 3, "migration_barrier_eV": {"r²SCAN": 2.86, "PBEsol": 2.97, "RPBE": 2.66}}}, {"defect": "Ti as an interstitial, or on a site beside an interstitial Ir atom", "not_calculated": "The learned potential put this defect's forms, and any routes that it found, over 1 eV above another's."}], "at_the_boundary": [{"defect": "Ti on a site", "searched": {"PET-MAD": {"starts": 36, "forms": 20}, "r²SCAN": {"forms": 10}}, "forms": [{"form": "A", "Ti": {"height_A": 2.93, "neighbours_A": {"Ir": [2.62, 2.63, 2.63, 2.67, 2.7, 2.7, 2.74, 2.75, 2.75, 2.78, 2.79, 2.8]}, "next_atom_beyond_those_A": 3.78, "Voronoi_volume_A3": 14.1, "from_the_nearest_Ir_site_A": 0.08, "Bader_charge_e": 1.62}, "over_the_lowest_form_eV": {"r²SCAN": 0.0}}, {"form": "B", "Ti": {"height_A": 2.92, "neighbours_A": {"Ir": [2.61, 2.63, 2.64, 2.67, 2.69, 2.7, 2.74, 2.75, 2.76, 2.79, 2.79, 2.8]}, "next_atom_beyond_those_A": 3.78, "Voronoi_volume_A3": 14.1, "from_the_nearest_Ir_site_A": 0.08, "Bader_charge_e": 1.62}, "over_the_lowest_form_eV": {"r²SCAN": 0.05}}], "lowest_form_over_the_lowest_state_of_Ti_here_eV": {"r²SCAN": 0.0, "PBEsol": 0.0, "RPBE": 0.0}}, {"defect": "Ti in place of Ir, with one Ir vacancy", "searched": {"PET-MAD": {"starts": 292, "forms": 355, "paths": 882}, "r²SCAN": {"forms": 49, "paths": 28, "further_tops_looked_at": 10}}, "forms": [{"form": "A", "Ti": {"height_A": 2.91, "neighbours_A": {"Ir": [2.6, 2.63, 2.66, 2.68, 2.7, 2.71, 2.74, 2.75, 2.76, 2.78, 2.8, 2.8]}, "next_atom_beyond_those_A": 3.77, "Voronoi_volume_A3": 14.2, "from_the_nearest_Ir_site_A": 0.1, "Bader_charge_e": 1.62}, "emptiest_Ir_site_before_it_was_emptied": {"height_A": 3.03, "neighbours_A": {"Ir": [2.67, 2.67, 2.67, 2.67, 2.71, 2.71, 2.71, 2.71, 2.73, 2.73, 2.73, 2.73]}, "next_atom_beyond_those_A": 3.82, "Voronoi_volume_A3": 13.9}, "nearest_atom_to_that_site_now_A": 2.55, "Ti_to_that_A": 3.89, "over_the_lowest_form_eV": {"r²SCAN": 0.0}}, {"form": "B", "Ti": {"height_A": 0.79, "neighbours_A": {"Ir": [2.51, 2.54, 2.62, 2.64, 2.69, 2.77, 2.84, 2.88, 3.09]}, "next_atom_beyond_those_A": 3.31, "Voronoi_volume_A3": 17.1, "from_the_nearest_Ir_site_A": 1.19, "Bader_charge_e": 1.63}, "emptiest_Ir_site_before_it_was_emptied": {"height_A": 1.17, "neighbours_A": {"Ir": [2.51, 2.66, 2.66, 2.67, 2.67, 2.69, 2.69, 2.74, 2.75, 2.78]}, "next_atom_beyond_those_A": 3.48, "Voronoi_volume_A3": 15.0}, "nearest_atom_to_that_site_now_A": 1.68, "Ti_to_that_A": 1.68, "over_the_lowest_form_eV": {"r²SCAN": 0.48}}, {"form": "C", "Ti": {"height_A": 0.78, "neighbours_A": {"Ir": [2.51, 2.54, 2.61, 2.64, 2.68, 2.78, 2.83, 2.87, 3.08]}, "next_atom_beyond_those_A": 3.3, "Voronoi_volume_A3": 17.0, "from_the_nearest_Ir_site_A": 1.2, "Bader_charge_e": 1.63}, "emptiest_Ir_site_before_it_was_emptied": {"height_A": 1.17, "neighbours_A": {"Ir": [2.51, 2.66, 2.66, 2.67, 2.67, 2.69, 2.69, 2.73, 2.75, 2.79]}, "next_atom_beyond_those_A": 3.49, "Voronoi_volume_A3": 15.0}, "nearest_atom_to_that_site_now_A": 1.67, "Ti_to_that_A": 1.67, "over_the_lowest_form_eV": {"r²SCAN": 0.5}}, {"form": "D", "Ti": {"height_A": 1.11, "neighbours_A": {"Ir": [2.45, 2.6, 2.66, 2.66, 2.72, 2.73, 2.76, 2.77, 2.81]}, "next_atom_beyond_those_A": 3.25, "Voronoi_volume_A3": 16.4, "from_the_nearest_Ir_site_A": 0.16, "Bader_charge_e": 1.61}, "emptiest_Ir_site_before_it_was_emptied": {"height_A": 1.17, "neighbours_A": {"Ir": [2.5, 2.66, 2.66, 2.67, 2.67, 2.69, 2.69, 2.74, 2.75, 2.78]}, "next_atom_beyond_those_A": 3.48, "Voronoi_volume_A3": 15.0}, "nearest_atom_to_that_site_now_A": 2.41, "Ti_to_that_A": 2.61, "over_the_lowest_form_eV": {"r²SCAN": 0.64}}, {"form": "E", "Ti": {"height_A": 1.07, "neighbours_A": {"Ir": [2.45, 2.66, 2.67, 2.67, 2.7, 2.7, 2.72, 2.74, 2.76, 2.77]}, "next_atom_beyond_those_A": 3.34, "Voronoi_volume_A3": 15.0, "from_the_nearest_Ir_site_A": 0.11, "Bader_charge_e": 1.6}, "emptiest_Ir_site_before_it_was_emptied": {"height_A": 1.17, "neighbours_A": {"Ir": [2.51, 2.66, 2.66, 2.67, 2.67, 2.69, 2.69, 2.73, 2.75, 2.79]}, "next_atom_beyond_those_A": 3.49, "Voronoi_volume_A3": 15.0}, "nearest_atom_to_that_site_now_A": 2.38, "Ti_to_that_A": 3.77, "over_the_lowest_form_eV": {"r²SCAN": 0.67}}, {"form": "F", "Ti": {"height_A": 1.1, "neighbours_A": {"Ir": [2.45, 2.6, 2.65, 2.66, 2.72, 2.74, 2.77, 2.77, 2.82]}, "next_atom_beyond_those_A": 3.25, "Voronoi_volume_A3": 16.4, "from_the_nearest_Ir_site_A": 0.16, "Bader_charge_e": 1.61}, "emptiest_Ir_site_before_it_was_emptied": {"height_A": 1.17, "neighbours_A": {"Ir": [2.5, 2.66, 2.66, 2.67, 2.67, 2.69, 2.69, 2.73, 2.75, 2.79]}, "next_atom_beyond_those_A": 3.48, "Voronoi_volume_A3": 15.0}, "nearest_atom_to_that_site_now_A": 2.4, "Ti_to_that_A": 2.6, "over_the_lowest_form_eV": {"r²SCAN": 0.67}}, {"form": "G", "Ti": {"height_A": 1.07, "neighbours_A": {"Ir": [2.45, 2.66, 2.67, 2.67, 2.7, 2.71, 2.71, 2.75, 2.75, 2.77]}, "next_atom_beyond_those_A": 3.33, "Voronoi_volume_A3": 15.0, "from_the_nearest_Ir_site_A": 0.11, "Bader_charge_e": 1.6}, "emptiest_Ir_site_before_it_was_emptied": {"height_A": 1.17, "neighbours_A": {"Ir": [2.51, 2.66, 2.66, 2.67, 2.67, 2.69, 2.69, 2.74, 2.75, 2.78]}, "next_atom_beyond_those_A": 3.48, "Voronoi_volume_A3": 15.0}, "nearest_atom_to_that_site_now_A": 2.38, "Ti_to_that_A": 3.78, "over_the_lowest_form_eV": {"r²SCAN": 0.72}}, {"form": "H", "Ti": {"height_A": 1.1, "neighbours_A": {"Ir": [2.44, 2.66, 2.67, 2.67, 2.67, 2.68, 2.71, 2.72, 2.72, 2.76]}, "next_atom_beyond_those_A": 3.75, "Voronoi_volume_A3": 14.9, "from_the_nearest_Ir_site_A": 0.07, "Bader_charge_e": 1.59}, "emptiest_Ir_site_before_it_was_emptied": {"height_A": 1.17, "neighbours_A": {"Ir": [2.5, 2.66, 2.66, 2.67, 2.67, 2.69, 2.69, 2.74, 2.75, 2.78]}, "next_atom_beyond_those_A": 3.48, "Voronoi_volume_A3": 15.0}, "nearest_atom_to_that_site_now_A": 2.36, "Ti_to_that_A": 3.44, "over_the_lowest_form_eV": {"r²SCAN": 0.8}}, {"form": "I", "Ti": {"height_A": 1.11, "neighbours_A": {"Ir": [2.45, 2.65, 2.66, 2.66, 2.66, 2.68, 2.69, 2.7, 2.71, 2.77]}, "next_atom_beyond_those_A": 3.74, "Voronoi_volume_A3": 14.7, "from_the_nearest_Ir_site_A": 0.11, "Bader_charge_e": 1.59}, "emptiest_Ir_site_before_it_was_emptied": {"height_A": 1.17, "neighbours_A": {"Ir": [2.5, 2.66, 2.66, 2.67, 2.67, 2.69, 2.69, 2.73, 2.75, 2.79]}, "next_atom_beyond_those_A": 3.48, "Voronoi_volume_A3": 15.0}, "nearest_atom_to_that_site_now_A": 1.66, "Ti_to_that_A": 3.49, "host_atoms_well_off_their_sites": 1, "over_the_lowest_form_eV": {"r²SCAN": 0.91}}], "lowest_form_over_the_lowest_state_of_Ti_here_eV": {"r²SCAN": 1.21, "PBEsol": 1.46, "RPBE": 1.16}, "main_hops": [{"hop": 1, "between_forms": ["B", "E"], "atoms_that_move_A": [["Ir", 2.16], ["Ti", 1.11]], "Ti_at_the_top": {"height_A": 1.04, "neighbours_A": {"Ir": [2.48, 2.61, 2.64, 2.71, 2.74, 2.75, 2.81, 2.82, 2.9, 2.97, 3.09]}, "next_atom_beyond_those_A": 3.56, "Voronoi_volume_A3": 15.6, "Bader_charge_e": 1.61}, "top_over_its_two_ends_eV": {"r²SCAN": [0.82, 0.62]}, "top_over_the_lowest_form_eV": {"r²SCAN": 1.3}}, {"hop": 2, "between_forms": ["C", "G"], "atoms_that_move_A": [["Ir", 2.16], ["Ti", 1.12]], "Ti_at_the_top": {"height_A": 1.04, "neighbours_A": {"Ir": [2.48, 2.6, 2.64, 2.71, 2.74, 2.76, 2.81, 2.82, 2.88, 2.97, 3.07]}, "next_atom_beyond_those_A": 3.57, "Voronoi_volume_A3": 15.5, "Bader_charge_e": 1.61}, "top_over_its_two_ends_eV": {"r²SCAN": [0.82, 0.61]}, "top_over_the_lowest_form_eV": {"r²SCAN": 1.32}}, {"hop": 3, "between_forms": ["one that isn't listed", "one that isn't listed"], "atoms_that_move_A": [["Ir", 1.56]], "Ir_at_the_top": {"height_A": 0.95, "neighbours_A": {"Ir": [2.53, 2.55, 2.56, 2.62, 2.69, 2.72, 2.79]}, "next_atom_beyond_those_A": 3.13, "Voronoi_volume_A3": 16.5, "Bader_charge_e": 0.01}, "top_over_the_lowest_form_eV": {"r²SCAN": 1.48}}, {"hop": 4, "between_forms": ["one that isn't listed", "one that isn't listed"], "atoms_that_move_A": [["Ir", 1.58]], "Ir_at_the_top": {"height_A": 0.95, "neighbours_A": {"Ir": [2.53, 2.55, 2.55, 2.62, 2.69, 2.71, 2.8]}, "next_atom_beyond_those_A": 3.11, "Voronoi_volume_A3": 16.5, "Bader_charge_e": 0.01}, "top_over_the_lowest_form_eV": {"r²SCAN": 1.49}}, {"hop": 5, "between_forms": ["I", "one that isn't listed"], "atoms_that_move_A": [["Ir", 1.58]], "Ir_at_the_top": {"height_A": 0.95, "neighbours_A": {"Ir": [2.53, 2.55, 2.56, 2.62, 2.7, 2.72, 2.79]}, "next_atom_beyond_those_A": 3.12, "Voronoi_volume_A3": 16.5, "Bader_charge_e": 0.01}, "top_over_the_lowest_form_eV": {"r²SCAN": 1.51}}, {"hop": 6, "between_forms": ["one that isn't listed", "one that isn't listed"], "atoms_that_move_A": [["Ir", 2.26]], "Ir_at_the_top": {"height_A": 0.0, "neighbours_A": {"Ir": [2.61, 2.61, 2.69], "Ti": [2.66]}, "next_atom_beyond_those_A": 3.02, "Voronoi_volume_A3": 19.0, "Bader_charge_e": -0.15}, "top_over_the_lowest_form_eV": {"r²SCAN": 1.54}}, {"hop": 7, "between_forms": ["I", "D"], "atoms_that_move_A": [["Ir", 2.18], ["Ir", 1.24]], "Ir_at_the_top": {"height_A": 0.01, "neighbours_A": {"Ir": [2.6, 2.61, 2.69], "Ti": [2.65]}, "next_atom_beyond_those_A": 3.06, "Voronoi_volume_A3": 19.1, "Bader_charge_e": -0.14}, "top_over_its_two_ends_eV": {"r²SCAN": [0.64, 0.91]}, "top_over_the_lowest_form_eV": {"r²SCAN": 1.55}}, {"hop": 8, "between_forms": ["F", "H"], "atoms_that_move_A": [["Ir", 2.26]], "Ir_at_the_top": {"height_A": 0.0, "neighbours_A": {"Ir": [2.6, 2.61, 2.69], "Ti": [2.65]}, "next_atom_beyond_those_A": 3.03, "Voronoi_volume_A3": 19.0, "Bader_charge_e": -0.15}, "top_over_its_two_ends_eV": {"r²SCAN": [0.88, 0.75]}, "top_over_the_lowest_form_eV": {"r²SCAN": 1.55}}, {"hop": 9, "between_forms": ["one that isn't listed", "one that isn't listed"], "atoms_that_move_A": [["Ir", 2.26]], "Ir_at_the_top": {"height_A": 0.01, "neighbours_A": {"Ir": [2.61, 2.62, 2.7], "Ti": [2.64]}, "next_atom_beyond_those_A": 3.03, "Voronoi_volume_A3": 19.0, "Bader_charge_e": -0.15}, "top_over_the_lowest_form_eV": {"r²SCAN": 1.57}}], "lowest_route_along_[310]": {"hops_in_a_repeat": 17, "repeat_A": {"[310]": 6.08, "[-130]": 0.0}, "highest_hop": 7, "migration_barrier_eV": {"r²SCAN": 1.55, "PBEsol": 1.39, "RPBE": 1.36}}, "lowest_route_along_[-130]": {"hops_in_a_repeat": 20, "repeat_A": {"[310]": 0.0, "[-130]": 6.08}, "highest_hop": 9, "migration_barrier_eV": {"r²SCAN": 1.57, "PBEsol": 1.4, "RPBE": 1.38}}}, {"defect": "Ti as an interstitial, or on a site beside an interstitial Ir atom", "searched": {"PET-MAD": {"starts": 259, "forms": 173, "paths": 1591}, "r²SCAN": {"forms": 30, "paths": 16, "further_tops_looked_at": 15}}, "forms": [{"form": "A", "Ti": {"height_A": 2.84, "neighbours_A": {"Ir": [2.72, 2.72, 2.75, 2.75, 2.81, 2.81, 2.82, 2.82, 2.87, 2.87, 2.87, 2.87]}, "next_atom_beyond_those_A": 3.8, "Voronoi_volume_A3": 16.0, "from_the_nearest_Ir_site_A": 0.19, "Bader_charge_e": 1.65}, "Ir_atom_farthest_off_a_site": {"height_A": 0.65, "neighbours_A": {"Ir": [2.56, 2.6, 2.6, 2.65, 2.67, 2.68, 2.71, 2.72, 2.76, 2.78], "Ti": [2.87]}, "next_atom_beyond_those_A": 3.66, "Voronoi_volume_A3": 14.4, "from_the_nearest_Ir_site_A": 1.29}, "Ti_to_that_A": 2.87, "host_atoms_well_off_their_sites": 6, "over_the_lowest_form_eV": {"r²SCAN": 0.0}}, {"form": "B", "Ti": {"height_A": 2.84, "neighbours_A": {"Ir": [2.72, 2.72, 2.75, 2.75, 2.81, 2.81, 2.83, 2.83, 2.87, 2.87, 2.87, 2.87]}, "next_atom_beyond_those_A": 3.8, "Voronoi_volume_A3": 16.0, "from_the_nearest_Ir_site_A": 0.2, "Bader_charge_e": 1.65}, "Ir_atom_farthest_off_a_site": {"height_A": 0.65, "neighbours_A": {"Ir": [2.56, 2.6, 2.6, 2.65, 2.67, 2.68, 2.71, 2.72, 2.76, 2.78], "Ti": [2.87]}, "next_atom_beyond_those_A": 3.66, "Voronoi_volume_A3": 14.4, "from_the_nearest_Ir_site_A": 1.29}, "Ti_to_that_A": 2.87, "host_atoms_well_off_their_sites": 6, "over_the_lowest_form_eV": {"r²SCAN": 0.01}}, {"form": "C", "Ti": {"height_A": 0.95, "neighbours_A": {"Ir": [2.78, 2.78, 2.78, 2.78, 2.81, 2.81, 2.81, 2.82, 2.84, 2.85, 2.85, 2.85]}, "next_atom_beyond_those_A": 3.74, "Voronoi_volume_A3": 16.4, "from_the_nearest_Ir_site_A": 0.09, "Bader_charge_e": 1.65}, "Ir_atom_farthest_off_a_site": {"height_A": 0.65, "neighbours_A": {"Ir": [2.56, 2.59, 2.62, 2.65, 2.67, 2.7, 2.7, 2.71, 2.75, 2.84], "Ti": [2.78]}, "next_atom_beyond_those_A": 3.67, "Voronoi_volume_A3": 14.4, "from_the_nearest_Ir_site_A": 1.29}, "Ti_to_that_A": 2.78, "host_atoms_well_off_their_sites": 6, "over_the_lowest_form_eV": {"r²SCAN": 0.07}}, {"form": "D", "Ti": {"height_A": 0.85, "neighbours_A": {"Ir": [2.45, 2.48, 2.52, 2.53, 2.54, 2.78, 2.81, 2.84, 2.89, 2.97]}, "next_atom_beyond_those_A": 3.08, "Voronoi_volume_A3": 14.4, "from_the_nearest_Ir_site_A": 0.77, "Bader_charge_e": 1.58}, "Ir_atom_farthest_off_a_site": {"height_A": 0.52, "neighbours_A": {"Ir": [2.37, 2.5, 2.55, 2.57, 2.6, 2.61, 2.62, 2.71], "Ti": [2.45]}, "next_atom_beyond_those_A": 3.21, "Voronoi_volume_A3": 13.3, "from_the_nearest_Ir_site_A": 1.48}, "Ti_to_that_A": 2.45, "host_atoms_well_off_their_sites": 2, "over_the_lowest_form_eV": {"r²SCAN": 0.91}}, {"form": "E", "Ti": {"height_A": 0.94, "neighbours_A": {"Ir": [2.38, 2.4, 2.4, 2.44, 2.48, 2.71, 2.89, 2.89, 2.93, 2.97]}, "next_atom_beyond_those_A": 3.49, "Voronoi_volume_A3": 13.8, "from_the_nearest_Ir_site_A": 1.12, "Bader_charge_e": 1.52}, "Ir_atom_farthest_off_a_site": {"height_A": 0.51, "neighbours_A": {"Ti": [2.4], "Ir": [2.44, 2.48, 2.54, 2.58, 2.61, 2.62, 2.64, 2.65]}, "next_atom_beyond_those_A": 3.21, "Voronoi_volume_A3": 13.3, "from_the_nearest_Ir_site_A": 1.44}, "Ti_to_that_A": 2.4, "host_atoms_well_off_their_sites": 1, "over_the_lowest_form_eV": {"r²SCAN": 0.92}}], "lowest_form_over_the_lowest_state_of_Ti_here_eV": {"r²SCAN": 2.6, "PBEsol": 2.64, "RPBE": 2.31}, "main_hops": [{"hop": 1, "between_forms": ["one that isn't listed", "one that isn't listed"], "atoms_that_move_A": [["Ir", 1.05], ["Ir", 1.02], ["Ir", 0.84], ["Ir", 0.81]], "Ir_at_the_top": {"height_A": 0.8, "neighbours_A": {"Ir": [2.38, 2.48, 2.49, 2.52, 2.66, 2.79, 2.98], "Ti": [2.47]}, "next_atom_beyond_those_A": 3.03, "Voronoi_volume_A3": 14.4, "Bader_charge_e": -0.2}, "top_over_the_lowest_form_eV": {"r²SCAN": 1.29}}, {"hop": 2, "between_forms": ["D", "E"], "atoms_that_move_A": [["Ir", 1.7], ["Ti", 1.47], ["Ir", 1.23], ["Ir", 1.22], ["Ir", 0.93]], "Ti_at_the_top": {"height_A": 0.69, "neighbours_A": {"Ir": [2.38, 2.43, 2.44, 2.55, 2.58, 2.64, 2.67, 2.72, 2.81, 2.98]}, "next_atom_beyond_those_A": 3.25, "Voronoi_volume_A3": 13.5, "Bader_charge_e": 1.53}, "top_over_its_two_ends_eV": {"r²SCAN": [0.45, 0.44]}, "top_over_the_lowest_form_eV": {"r²SCAN": 1.36}}, {"hop": 3, "between_forms": ["one that isn't listed", "one that isn't listed"], "atoms_that_move_A": [["Ir", 1.53], ["Ir", 1.16], ["Ir", 1.03]], "Ir_at_the_top": {"height_A": 0.72, "neighbours_A": {"Ir": [2.43, 2.49, 2.5, 2.51, 2.51, 2.57, 2.66]}, "next_atom_beyond_those_A": 2.99, "Voronoi_volume_A3": 14.1, "Bader_charge_e": 0.01}, "top_over_the_lowest_form_eV": {"r²SCAN": 1.37}}, {"hop": 4, "between_forms": ["one that isn't listed", "one that isn't listed"], "atoms_that_move_A": [["Ir", 1.74], ["Ir", 1.58], ["Ir", 1.15], ["Ir", 0.93]], "Ir_at_the_top": {"height_A": 0.72, "neighbours_A": {"Ir": [2.37, 2.5, 2.52, 2.53, 2.55, 2.61, 2.78, 3.01]}, "next_atom_beyond_those_A": 3.08, "Voronoi_volume_A3": 14.6, "Bader_charge_e": -0.03}, "top_over_the_lowest_form_eV": {"r²SCAN": 1.4}}], "lowest_route_along_[310]": {"hops_in_a_repeat": 16, "repeat_A": {"[310]": 6.08, "[-130]": 6.08}, "highest_hop": 4, "migration_barrier_eV": {"r²SCAN": 1.4, "PBEsol": 1.39, "RPBE": 1.28}}, "lowest_route_along_[-130]": {"hops_in_a_repeat": 16, "repeat_A": {"[310]": 6.08, "[-130]": 6.08}, "highest_hop": 4, "migration_barrier_eV": {"r²SCAN": 1.4, "PBEsol": 1.39, "RPBE": 1.28}}}], "result": {"in the perfect crystal": {"carried_in_r²SCAN_by": "Ti in place of Ir, with one Ir vacancy", "activation_energy_eV": {"r²SCAN": 4.43, "PBEsol": 4.8, "RPBE": 4.15}}, "along [310]": {"carried_in_r²SCAN_by": "Ti in place of Ir, with one Ir vacancy", "activation_energy_eV": {"r²SCAN": 2.76, "PBEsol": 2.85, "RPBE": 2.53}}, "along [-130]": {"carried_in_r²SCAN_by": "Ti in place of Ir, with one Ir vacancy", "activation_energy_eV": {"r²SCAN": 2.78, "PBEsol": 2.86, "RPBE": 2.55}}, "segregation_energy_eV_negative_if_bound": {"r²SCAN": -0.18, "PBEsol": -0.18, "RPBE": -0.17}, "easiest_top_over_the_lowest_state_in_the_perfect_crystal_eV": {"r²SCAN": 2.58, "PBEsol": 2.67, "RPBE": 2.36}, "easiest_direction_less_the_perfect_crystal_eV": {"r²SCAN": -1.67, "PBEsol": -1.95, "RPBE": -1.63}, "agreement": "The methods agree on the sign. In r²SCAN, PBEsol and RPBE the activation energy is lower along the boundary. They span 0.32 eV, or 16% of the largest.", "with_the_segregation_energy_counted": {"about": "That difference plus the segregation energy is the change in the activation energy of the flux of Ti, while it's dilute and in equilibrium with the perfect crystal. A strongly bound one soon fills its sites, and then gains less.", "easiest_direction_less_the_perfect_crystal_eV": {"r²SCAN": -1.86, "PBEsol": -2.13, "RPBE": -1.8}, "agreement": "The methods agree on the sign. In r²SCAN, PBEsol and RPBE that flux has a lower activation energy along the boundary. They span 0.33 eV, or 15% of the largest."}, "log10_rates": {"about": "The common logarithm of (kT/h) exp(−E/kT), per second, with that activation energy as E. The prefactor is assumed, and entropies and correlation are left out, so it may be off by a few powers of ten.", "at_100_C": {"easiest direction": {"r²SCAN": -24.4, "PBEsol": -25.6, "RPBE": -21.3, "spread": 4.3}, "perfect crystal": {"r²SCAN": -46.9, "PBEsol": -51.9, "RPBE": -43.2, "spread": 8.7}}, "at_400_C": {"easiest direction": {"r²SCAN": -7.5, "PBEsol": -8.2, "RPBE": -5.8, "spread": 2.4}, "perfect crystal": {"r²SCAN": -20.0, "PBEsol": -22.8, "RPBE": -17.9, "spread": 4.9}}}}, "structures": {"of": "Ti in place of Ir, with one Ir vacancy, at the boundary, relaxed in r²SCAN", "cell_A": [[6.0794, 6.0794, 0.0], [-6.0794, 6.0794, 0.0], [-1.2228, -2.4329, 27.4378]], "boundary_at_z_A": 13.72, "symbols": "Ir Ir Ir Ir Ir Ir Ir Ir Ir Ir Ir Ir Ir Ir Ir Ir Ir Ir Ir Ir Ir Ir Ir Ir Ir Ir Ir Ir Ir Ir Ir Ir Ir Ir Ir Ir Ir Ir Ir Ir Ir Ir Ir Ir Ir Ir Ir Ir Ir Ir Ir Ir Ir Ir Ir Ir Ir Ir Ir Ir Ir Ir Ir Ir Ir Ir Ir Ir Ir Ir Ir Ir Ir Ir Ir Ir Ir Ir Ir Ir Ir Ir Ir Ir Ir Ir Ir Ir Ir Ir Ir Ir Ir Ir Ir Ir Ir Ir Ir Ir Ir Ir Ir Ir Ir Ir Ir Ir Ir Ir Ir Ir Ir Ir Ir Ir Ir Ir Ir Ir Ir Ir Ir Ir Ir Ir Ir Ir Ir Ir Ir Ir Ir Ir Ir Ir Ir Ir Ti", "lowest_form_A": [[-0.0, 0.0, 0.86], [2.44, 1.23, 1.17], [3.64, 4.85, 1.17], [4.85, 2.44, 1.17], [1.23, 3.64, 1.17], [4.26, -0.62, 26.27], [-0.62, 1.84, 26.27], [0.59, -1.84, 26.27], [3.05, 3.05, 26.27], [1.82, 0.61, 26.57], [-0.0, 6.08, 0.86], [2.44, 7.31, 1.17], [3.64, 10.93, 1.17], [4.85, 8.52, 1.17], [1.23, 9.71, 1.17], [4.26, 5.46, 26.27], [-0.62, 7.92, 26.27], [0.59, 4.24, 26.27], [3.05, 9.13, 26.27], [1.82, 6.69, 26.57], [0.6, 1.81, 3.01], [5.47, 4.26, 3.01], [1.81, 5.48, 3.01], [4.26, 0.61, 3.01], [3.04, 3.04, 3.05], [1.21, 3.66, 4.95], [2.42, 1.21, 4.96], [3.65, 4.88, 4.96], [4.87, 2.43, 4.96], [-0.0, 0.0, 4.94], [5.47, 4.28, 6.87], [0.6, 1.84, 6.87], [3.04, 3.04, 6.87], [1.83, 5.46, 6.87], [4.25, 0.62, 6.89], [0.0, 0.0, 8.78], [1.2, 3.66, 8.78], [4.86, 2.42, 8.79], [3.64, 4.89, 8.78], [2.43, 1.2, 8.8], [3.05, 3.04, 10.67], [1.8, -0.58, 10.72], [5.47, 4.25, 10.73], [0.6, 1.81, 10.73], [4.84, 2.48, 12.57], [2.43, 1.26, 12.54], [3.62, 4.86, 12.55], [1.23, 3.66, 12.54], [0.01, -0.01, 12.82], [3.04, 3.03, 14.6], [1.82, 0.57, 14.87], [0.6, 4.26, 14.88], [-0.58, 1.8, 14.82], [4.27, -0.6, 14.82], [4.86, 3.63, 16.7], [1.23, 2.42, 16.7], [3.65, 1.2, 16.7], [2.43, -1.24, 16.69], [0.0, -0.01, 16.72], [3.04, 3.03, 18.63], [4.24, -0.62, 18.63], [0.61, 4.23, 18.64], [-0.61, 1.82, 18.63], [1.83, 0.6, 18.64], [4.86, 3.65, 20.56], [2.43, -1.22, 20.56], [3.65, 1.22, 20.56], [1.21, 2.42, 20.56], [0.0, -0.02, 20.57], [3.03, 3.04, 22.49], [-0.61, 1.81, 22.49], [0.62, -1.83, 22.49], [4.26, -0.6, 22.49], [1.82, 0.6, 22.5], [4.86, 3.64, 24.39], [2.43, -1.21, 24.43], [3.63, 1.21, 24.44], [1.22, 2.42, 24.43], [0.01, -0.0, 24.44], [0.6, 7.89, 3.01], [5.47, 10.35, 3.01], [1.81, 11.56, 3.01], [4.26, 6.69, 3.01], [3.04, 9.12, 3.04], [1.2, 9.72, 4.95], [2.44, 7.3, 4.95], [3.64, 10.96, 4.95], [4.88, 8.52, 4.95], [-0.0, 6.09, 4.95], [5.45, 10.35, 6.88], [0.62, 7.9, 6.88], [3.03, 9.12, 6.89], [1.82, 11.54, 6.88], [4.26, 6.71, 6.87], [-0.02, 6.09, 8.8], [1.23, 9.73, 8.82], [4.85, 8.54, 8.83], [3.63, 10.94, 8.82], [2.44, 7.32, 8.82], [1.8, 5.52, 10.73], [5.47, 10.36, 10.72], [0.62, 7.92, 10.73], [4.25, 6.71, 10.72], [4.77, 8.54, 12.49], [2.46, 7.41, 12.51], [3.62, 10.85, 12.48], [1.32, 9.72, 12.49], [0.01, 6.08, 12.8], [3.04, 9.09, 14.58], [1.82, 6.66, 14.84], [0.58, 10.33, 14.83], [-0.6, 7.87, 14.87], [4.28, 5.47, 14.87], [4.85, 9.72, 16.68], [1.23, 8.49, 16.69], [3.65, 7.3, 16.69], [2.43, 4.84, 16.7], [0.0, 6.06, 16.72], [3.04, 9.11, 18.63], [4.25, 5.47, 18.64], [0.61, 10.31, 18.63], [-0.6, 7.9, 18.64], [1.84, 6.68, 18.64], [4.86, 9.73, 20.56], [2.43, 4.86, 20.56], [3.65, 7.3, 20.56], [1.21, 8.49, 20.56], [0.0, 6.06, 20.57], [3.03, 9.12, 22.49], [-0.61, 7.89, 22.49], [0.62, 4.25, 22.49], [4.26, 5.48, 22.49], [1.82, 6.68, 22.5], [4.86, 9.72, 24.39], [2.43, 4.87, 24.43], [3.63, 7.29, 24.44], [1.22, 8.5, 24.44], [0.01, 6.08, 24.44], [4.3, 0.64, 10.81]], "top_of_the_easiest_route_A": [[-0.0, 0.0, 0.86], [2.44, 1.23, 1.17], [3.64, 4.85, 1.17], [4.85, 2.44, 1.17], [1.23, 3.64, 1.17], [4.26, -0.62, 26.27], [-0.62, 1.84, 26.27], [0.59, -1.84, 26.27], [3.05, 3.05, 26.27], [1.82, 0.61, 26.57], [-0.0, 6.08, 0.86], [2.44, 7.31, 1.17], [3.64, 10.93, 1.17], [4.85, 8.52, 1.17], [1.23, 9.71, 1.17], [4.26, 5.46, 26.27], [-0.62, 7.92, 26.27], [0.59, 4.24, 26.27], [3.05, 9.13, 26.27], [1.82, 6.69, 26.57], [0.6, 1.8, 3.01], [5.46, 4.26, 3.0], [1.8, 5.47, 3.01], [4.26, 0.6, 3.01], [3.03, 3.04, 3.05], [1.19, 3.63, 4.95], [2.42, 1.19, 4.95], [3.63, 4.86, 4.95], [4.86, 2.42, 4.96], [-0.02, -0.02, 4.95], [5.43, 4.24, 6.87], [0.6, 1.8, 6.88], [3.01, 3.02, 6.88], [1.78, 5.45, 6.89], [4.23, 0.6, 6.88], [-0.03, -0.03, 8.8], [1.18, 3.61, 8.8], [4.84, 2.41, 8.8], [3.61, 4.84, 8.81], [2.4, 1.17, 8.82], [2.98, 2.96, 10.72], [1.76, -0.62, 10.74], [5.42, 4.21, 10.75], [0.58, 1.77, 10.75], [4.22, 0.58, 10.72], [4.74, 2.34, 12.57], [1.22, 3.51, 12.6], [3.58, 4.79, 12.57], [0.64, 4.31, 14.91], [-0.06, -0.02, 12.77], [3.1, 3.07, 14.68], [2.22, 0.81, 13.71], [-0.44, 1.83, 14.84], [4.91, 3.69, 16.69], [1.27, 2.46, 16.7], [3.66, 1.24, 16.68], [2.47, -1.18, 16.73], [0.07, 0.08, 16.74], [3.06, 3.09, 18.66], [4.27, -0.58, 18.63], [0.63, 4.28, 18.63], [-0.57, 1.85, 18.66], [1.87, 0.63, 18.63], [4.89, 3.68, 20.56], [2.45, -1.2, 20.56], [3.68, 1.24, 20.56], [1.24, 2.45, 20.57], [0.02, 0.02, 20.57], [3.05, 3.06, 22.48], [-0.6, 1.83, 22.49], [0.63, -1.81, 22.49], [4.27, -0.58, 22.49], [1.84, 0.62, 22.5], [4.87, 3.65, 24.4], [2.43, -1.2, 24.43], [3.64, 1.22, 24.43], [1.23, 2.43, 24.44], [0.02, 0.01, 24.44], [0.6, 7.88, 3.01], [5.47, 10.34, 3.0], [1.81, 11.54, 3.01], [4.26, 6.68, 3.01], [3.03, 9.11, 3.05], [1.19, 9.71, 4.95], [2.42, 7.27, 4.95], [3.63, 10.94, 4.95], [4.86, 8.5, 4.95], [-0.02, 6.07, 4.95], [5.43, 10.31, 6.87], [0.6, 7.9, 6.88], [3.03, 9.09, 6.89], [1.8, 11.51, 6.88], [4.22, 6.66, 6.89], [-0.03, 6.05, 8.81], [1.17, 9.71, 8.81], [4.84, 8.49, 8.8], [3.62, 10.93, 8.8], [2.4, 7.25, 8.8], [3.0, 9.09, 10.69], [1.77, 5.42, 10.75], [5.44, 10.32, 10.75], [0.56, 7.86, 10.75], [4.24, 6.64, 10.74], [4.8, 8.51, 12.54], [2.41, 7.29, 12.55], [3.56, 10.95, 12.56], [1.18, 9.68, 12.56], [-0.04, 6.02, 12.84], [3.07, 9.15, 14.64], [1.81, 6.68, 14.88], [0.72, 10.5, 14.88], [-0.56, 7.94, 14.89], [4.34, 5.52, 14.87], [4.87, 9.76, 16.66], [1.26, 8.56, 16.69], [3.69, 7.36, 16.68], [2.48, 4.88, 16.71], [0.01, 6.1, 16.73], [3.08, 9.15, 18.62], [4.28, 5.51, 18.63], [0.62, 10.34, 18.65], [-0.59, 7.94, 18.62], [1.88, 6.73, 18.65], [4.88, 9.76, 20.56], [2.47, 4.89, 20.55], [3.66, 7.34, 20.56], [1.21, 8.52, 20.56], [0.03, 6.08, 20.56], [3.04, 9.14, 22.49], [-0.6, 7.91, 22.49], [0.63, 4.27, 22.49], [4.27, 5.5, 22.5], [1.84, 6.7, 22.49], [4.86, 9.73, 24.4], [2.44, 4.88, 24.43], [3.64, 7.3, 24.44], [1.22, 8.51, 24.44], [0.02, 6.09, 24.44], [4.23, -0.5, 14.83]]}, "run_times": ["search for forms and paths on the learned potential PET-MAD, 27 runs (107 to 141 atoms): 2 to 2,551 s each on 8 vCPUs (AMD EPYC, Intel Xeon).", "search for forms and paths on the learned potential PET-MAD, 2 runs (139 to 141 atoms): 3,250 to 5,581 s each on 16 vCPUs (Intel Xeon).", "force constants on the learned potential PET-MAD, from which DFT's optimiser starts, 37 runs (139 to 141 atoms): 36 to 221 s each on 8 vCPUs (AMD EPYC, Intel Xeon).", "r²SCAN relaxations of forms, paths and saddles in the DFT code, 42 runs (139 to 141 atoms): 20 to 263 s each on one H100.", "r²SCAN single point, with a search for lower electronic states, in the DFT code, 37 runs (107 to 141 atoms): 44 to 78 s each on one H100.", "PBEsol stresses of the perfect crystal, for its lattice, in the DFT code (1 atoms): 5 s on 16 vCPUs (AMD EPYC).", "PBEsol single point, with a search for lower electronic states, in the DFT code, 11 runs (139 to 141 atoms): 22 to 37 s each on one H100.", "RPBE stresses of the perfect crystal, for its lattice, in the DFT code (1 atoms): 5 s on 16 vCPUs (AMD EPYC).", "RPBE single point, with a search for lower electronic states, in the DFT code, 11 runs (139 to 141 atoms): 23 to 40 s each on one H100.", "r²SCAN single point, with a search for lower electronic states, in the DFT code, 2 runs (108 to 140 atoms): 49 to 59 s each on one H200.", "PBEsol single point, with a search for lower electronic states, in the DFT code (140 atoms): 21 s on one H200.", "RPBE single point, with a search for lower electronic states, in the DFT code (140 atoms): 24 s on one H200.", "r²SCAN relaxations of forms, paths and saddles in the DFT code, 10 runs (107 to 108 atoms): 241 to 1,097 s each on 8 vCPUs (AMD EPYC, AMD EPYC 9755).", "PBEsol single point, with a search for lower electronic states, in the DFT code, 5 runs (107 to 108 atoms): 218 to 411 s each on 8 vCPUs (AMD EPYC, AMD EPYC 9755, Intel Xeon).", "RPBE single point, with a search for lower electronic states, in the DFT code, 5 runs (107 to 108 atoms): 221 to 551 s each on 8 vCPUs (AMD EPYC, AMD EPYC 9755, Intel Xeon)."]}